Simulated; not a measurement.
{"series": "Adsorption of the compounds MMe3 on bare α-Al₂O₃(0001)", "what_changes": "the central atom M", "about": "These values are gathered from the members' own records, and the series may have further members that aren't given here. A pair of members is compared in the methods that have both. The methods disagree on it if two put it in opposite orders, each by more than any stated margin, and it's otherwise too close to tell if one is within that margin. Signs are counted likewise. A percentage is null where the mean size is within the margin. Agreement between methods doesn't show that they're right.", "quantities": [{"quantity": "adsorption energy, in eV", "methods_and_checks": ["Plane-wave PAW DFT, with one adsorbate in a periodic slab's cell. A learned potential proposed the poses, r²SCAN+rVV10 relaxed the best, and the other functionals took its lowest structure, which they relaxed again on metals and left as it was elsewhere, so another form may be lower in them. Each value is for the lowest structure found in which the adsorbate stays whole, counted from the clean slab and the free adsorbate, and is negative for binding. A member that reacted in every start, or in effect in its lowest structure, is missing. Reactions weren't searched for and no barrier was calculated, so a member with no remark on a lower product may be only metastable too. Members can also differ in their cell, as each one's coverage shows, and unlike surfaces in their slab's thickness and in how fully they're ended."], "members": [{"member": "BMe3", "note": "0.7 per nm²; C bonded to the surface's Al at 2.13 Å; its class is unchecked against measurements", "r²SCAN+rVV10": -0.92, "rev-vdW-DF2": -0.78, "RPBE-D3": -0.75, "HSE06-D3": -0.97, "ωB97M-V": -0.94}, {"member": "AlMe3", "note": "0.7 per nm²; Al bonded to the surface's O at 1.91 Å; counted from the monomer, though its vapour can be largely dimers; the search also met a lower product of a reaction, at -4.42 eV in r²SCAN+rVV10; its class is unchecked against measurements", "r²SCAN+rVV10": -3.96, "rev-vdW-DF2": -3.52, "RPBE-D3": -3.42, "HSE06-D3": -4.04, "ωB97M-V": -3.85}, {"member": "GaMe3", "note": "0.7 per nm²; Ga bonded to the surface's O at 2.00 Å; the search also met a lower product of a reaction, at -3.02 eV in r²SCAN+rVV10; its class is unchecked against measurements", "r²SCAN+rVV10": -1.8, "rev-vdW-DF2": -1.49, "RPBE-D3": -1.41, "HSE06-D3": -1.85, "ωB97M-V": -1.76}], "agreement": {"margin": 0.05, "all methods": {"on_each_member's_sign": {"agree": 3, "disagree": 0}, "on_each_pair's_order": {"agree": 3, "disagree": 0}}, "rev-vdW-DF2 against r²SCAN+rVV10": {"on_each_member's_sign": {"agree": 3, "disagree": 0}, "on_each_pair's_order": {"agree": 3, "disagree": 0}, "mean_difference": 0.297, "mean_absolute_difference_as_percent_of_the_mean_size": 13.3, "mean_absolute_difference_in_changes_between_members_as_percent_of_their_mean_size": 9.9}, "RPBE-D3 against r²SCAN+rVV10": {"on_each_member's_sign": {"agree": 3, "disagree": 0}, "on_each_pair's_order": {"agree": 3, "disagree": 0}, "mean_difference": 0.367, "mean_absolute_difference_as_percent_of_the_mean_size": 16.5, "mean_absolute_difference_in_changes_between_members_as_percent_of_their_mean_size": 12.2}, "HSE06-D3 against r²SCAN+rVV10": {"on_each_member's_sign": {"agree": 3, "disagree": 0}, "on_each_pair's_order": {"agree": 3, "disagree": 0}, "mean_difference": -0.06, "mean_absolute_difference_as_percent_of_the_mean_size": 2.7, "mean_absolute_difference_in_changes_between_members_as_percent_of_their_mean_size": 1.0}, "ωB97M-V against r²SCAN+rVV10": {"on_each_member's_sign": {"agree": 3, "disagree": 0}, "on_each_pair's_order": {"agree": 3, "disagree": 0}, "mean_difference": 0.0433, "mean_absolute_difference_as_percent_of_the_mean_size": 2.5, "mean_absolute_difference_in_changes_between_members_as_percent_of_their_mean_size": 4.3}}}]}